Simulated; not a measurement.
{"material": "Pnma Ni₂Si(001) on P-6m2 GaSe(0001)", "family": "metals on semiconductors and insulators", "design": {"substrate": "GaSe", "film": "Ni2Si", "fit": 1}, "method": "One abrupt interface between two stoichiometric slabs in vacuum, at 0 K, with the film strained to the substrate. Indices are on the axes of each space group's standard setting. Each crystal was relaxed beforehand in r²SCAN+rVV10 in VASP. The learned potential PET-MAD ranked its faces and endings, and with D3 chose the arrangement, and but for magnetic metals and some other magnets set the film's thinning and inner displacements and each slab's far face, which DFT holds as they are. r²SCAN+rVV10 in our DFT code (PAW, 480 eV, dipole correction) relaxed up to 6 Å on each side of the interface, and the same atoms of each slab alone, for up to three pairs of endings. The values are those of the pair with the highest work of separation less the cost of its two cuts, which is the potential's less what the bare slabs gain in DFT. Band edges are those of the unstrained bulk crystals in HSE06, plus any spin–orbit shift from r²SCAN in VASP, lined up by the atoms' potentials in each slab's middle, and followed to the interface along any field there.", "check_against_measurements": {"summary": "The barriers were compared with published measurements on 249 pairs, whatever face was measured and with a pair's two barriers related by its measured gap, and were 0.45 eV off for electrons and 0.53 for holes (root mean square), with the largest misses on wide gaps. Their differences between two substrates under one metal beat predicting none, though for electrons only narrowly without the gaps of over 5 eV, but those between two metals on one substrate didn't: they were 0.44 eV off against 0.38, though 70% of those measured at 0.2 eV or more had the right sign. The works were compared with those of 62 pairs, mostly from liquid drops on ceramics or glass and then raised by 28% (the median by which the solid metals' calculated surface energies exceed their liquids' measured surface tensions), and were 0.76 J/m² too high on average, most of all on nitrides, SiC and diamond, and their differences were worse than predicting none (1.04 against 0.54 J/m²). The dipole is unchecked. Where two metals' barriers were calculated to differ by 0.65 eV or more, the measured difference was typically a third of that, so a ranking of metals is the calculation's, and may not hold in real contacts. The 25 electron barriers that were calculated at 0.6 eV or less, with 1.5 eV or more for holes, were 0.5 eV too low on average. About a fifth of the library was added after this comparison: most of its magnets, ordered alloys and semimetals, every crystal of over 24 atoms, and those with Pr, Nd or a noble gas. Eleven electron barriers with those metals, seven of them Cr's, were then 0.77 eV off, or 0.43 without Cr on BN, which was 2.2 eV too low. Three more were stopped unfinished.", "properties": {"electron barrier": {"bar": "missed, with an error in a change of substrate of 0.63 eV, against a bar of 0.40 and 1.31 for predicting no change", "least_change_taken_as_resolved": "0.65 eV"}, "hole barrier": {"bar": "missed, with an error in a change of substrate of 0.80 eV, against a bar of 0.40 and 1.71 for predicting no change", "least_change_taken_as_resolved": "0.8 eV"}}, "failed": {"a barrier's change between two metals on one substrate": "an error of 0.44 eV, against a bar of 0.40 and 0.38 for predicting no change", "work of separation": "an error in a change of 1.04 J/m², against a bar of 0.45 and 0.54 for predicting no change"}}, "known_limit": "Against measurements of liquid metals on crystals with a gap, this method's works of separation did worse than predicting no change. They are those of ideal, clean faces, and can be many times the measured ones, above all on diamond, SiC and nitrides.", "warnings": ["Nothing tests how far the two crystals would react in time, or whether this interface could be grown. Other faces, endings or oxygen contents can give very different values."], "substrate": {"formula": "GaSe", "space_group": "P-6m2", "lattice_lengths_A": [3.76, 3.76, 16.028], "face": "(0001)", "cells_in_the_ending": 1, "outer_planes_before_relaxing": "Se, Ga at 1.2 Å", "on_the_relaxed_bare_face": "each element's outermost atom lies at a depth of 0.0 Å for Se and 1.2 Å for Ga", "hse06_gap_eV": 1.78, "r2scan_rvv10_gap_without_spin_orbit_coupling_eV": 1.39, "spin_orbit_coupling_included": true, "bare_ionisation_energy_eV": 5.43, "bare_electron_affinity_eV": 3.65}, "film": {"formula": "Ni2Si", "space_group": "Pnma", "lattice_lengths_A": [4.913, 3.698, 6.996], "face": "(001)", "cells_in_the_ending": 1, "outer_planes_before_relaxing": "Ni, Si at 0.6 Å, Ni at 1.0 Å, Ni at 1.9 Å", "on_the_relaxed_bare_face": "each element's outermost atom lies at a depth of 0.0 Å for Ni and 0.5 Å for Si", "note": "The lattice lengths are the unstrained crystal's, and the bare levels the strained film's.", "bare_work_function_eV": 4.7}, "fit": "4 cells of Ni₂Si(001) on 6 of GaSe(0001), with [010] along [11-20], in 73.5 Å² and 192 atoms; the film is strained by +1.7% and −0.6% in the plane and −0.2% along its normal", "values": {"electron_barrier_eV": 0.57, "hole_barrier_eV": 1.21, "work_of_separation_J_per_m2": 0.67, "shortest_distance_across_A": 2.4, "interface_dipole_eV": 0.48}, "standard_errors": {"electron_barrier_eV": 0.01, "hole_barrier_eV": 0.01}, "definitions": {"electron_barrier_eV": "The substrate's conduction edge less the Fermi level.", "hole_barrier_eV": "The Fermi level less the substrate's valence edge.", "work_of_separation_J_per_m2": "The energy to part the interface into two relaxed slabs, with the film still strained.", "shortest_distance_across_A": "The shortest distance between an atom of the substrate and one of the film.", "interface_dipole_eV": "How far joining raises the film's levels against the substrate's, from where a common vacuum level puts them.", "standard_errors": "Rough allowances for tied endings, a field in a slab, charge in r²SCAN's bands or a semimetal's gap on the k-mesh. They aren't statistical, and leave out the method's own error."}, "search": ["the learned potential PET-MAD, with D3's dispersion, relaxed 96 placings of 6 pairs of endings, and has a work of separation of 0.85 J/m² for this one", "GaSe ends, before relaxing and in one cell of its face, in Se, Ga at 1.2 Å", "Ni₂Si ends, before relaxing and in one cell of its face, in Ni, Si at 0.6 Å, Ni at 1.0 Å, Ni at 1.9 Å"], "other_endings": ["in the same DFT with GaSe ending in another arrangement of the same planes, which ranks 0.00 J/m² behind: electron barrier 0.55 eV, hole barrier 1.23 eV, dipole +0.48 eV and work of separation 0.67 J/m², with a bare ionisation energy of 5.44 eV for GaSe and Ni–Se nearest across (its joined cell's furthest atom, of Se, moved 0.20 Å)", "in the same DFT with Ni₂Si ending in Ni, Si at 0.4 Å, Ni at 1.0 Å, Ni at 1.6 Å, which ranks 0.14 J/m² behind: electron barrier 0.59 eV, hole barrier 1.19 eV, dipole +0.37 eV and work of separation 0.54 J/m², with a bare work function of 4.61 eV for Ni₂Si and Ni–Se nearest across (its joined cell's furthest atom, of Ni, moved 0.20 Å)", "another pair of endings ties with the first, in this ranking or in the potential's alone, so its values could have come first"], "bonding": "shortest distance across 2.40 Å (Ni–Se, the film's atom first); contacts within 1.17 times their covalent radii and 0.7 Å of both atoms' shortest: Ni–Se 5.4 per nm² at 2.40–2.43 Å", "structure": {"cell_A": [[3.76, 0.0, 0.0], [0.0, 19.536, 0.0], [0.0, 0.0, 57.6]], "symbols": "Se Ga Ga Se Se Ga Ga Se Se Ga Ga Se Se Ga Ga Se Se Ga Ga Se Se Ga Ga Se Se Ga Ga Se Se Ga Ga Se Se Ga Ga Se Se Ga Ga Se Se Ga Ga Se Se Ga Ga Se Se Ga Ga Se Se Ga Ga Se Se Ga Ga Se Se Ga Ga Se Se Ga Ga Se Se Ga Ga Se Se Ga Ga Se Se Ga Ga Se Se Ga Ga Se Se Ga Ga Se Se Ga Ga Se Se Ga Ga Se Ni Si Ni Ni Si Ni Ni Si Ni Ni Si Ni Ni Si Ni Ni Si Ni Ni Si Ni Ni Si Ni Ni Si Ni Ni Si Ni Ni Si Ni Ni Si Ni Ni Si Ni Ni Si Ni Ni Si Ni Ni Si Ni Ni Si Ni Ni Si Ni Ni Si Ni Ni Si Ni Ni Si Ni Ni Si Ni Ni Si Ni Ni Si Ni Ni Si Ni Ni Si Ni Ni Si Ni Ni Si Ni Ni Si Ni Ni Si Ni Ni Si Ni Ni Si Ni", "substrate_atoms": 96, "positions_from_the_learned_potential_A": [[3.76, 0.0, 6.73], [3.76, 2.17, 7.89], [0.0, 2.17, 10.33], [0.0, 0.0, 11.49], [1.88, 1.09, 14.76], [0.0, 0.0, 15.92], [0.0, 0.0, 18.35], [1.88, 1.09, 19.51], [0.0, 0.0, 22.78], [0.0, 2.17, 23.93], [0.0, 2.17, 26.36], [0.0, 0.0, 27.52], [1.88, 1.09, 30.79], [0.01, 19.53, 31.92], [0.16, 19.49, 34.33], [2.06, 1.04, 35.5], [1.88, 3.26, 6.73], [1.88, 5.43, 7.89], [1.88, 5.43, 10.33], [1.88, 3.26, 11.49], [0.0, 4.34, 14.76], [1.88, 3.26, 15.92], [1.88, 3.26, 18.35], [0.0, 4.34, 19.51], [1.88, 3.26, 22.78], [1.88, 5.43, 23.93], [1.88, 5.43, 26.36], [1.88, 3.26, 27.52], [0.0, 4.34, 30.79], [1.86, 3.26, 31.96], [1.83, 3.28, 34.45], [3.64, 4.38, 35.64], [3.76, 6.52, 6.73], [3.76, 8.69, 7.89], [0.0, 8.68, 10.33], [0.0, 6.51, 11.49], [1.88, 7.6, 14.76], [0.0, 6.51, 15.92], [0.0, 6.51, 18.35], [1.88, 7.6, 19.51], [0.0, 6.51, 22.78], [0.0, 8.68, 23.93], [0.0, 8.68, 26.36], [0.0, 6.51, 27.52], [1.88, 7.6, 30.79], [3.76, 6.51, 31.94], [3.7, 6.53, 34.38], [1.81, 7.61, 35.55], [1.88, 9.77, 6.73], [1.88, 11.94, 7.89], [1.88, 11.94, 10.33], [1.88, 9.77, 11.49], [0.0, 10.85, 14.76], [1.88, 9.77, 15.92], [1.88, 9.77, 18.35], [0.0, 10.85, 19.51], [1.88, 9.77, 22.78], [1.88, 11.94, 23.93], [1.88, 11.94, 26.36], [1.88, 9.77, 27.52], [0.0, 10.85, 30.79], [1.87, 9.77, 31.92], [1.73, 9.72, 34.34], [3.59, 10.81, 35.51], [3.76, 13.03, 6.73], [3.76, 15.2, 7.89], [0.0, 15.19, 10.33], [0.0, 13.02, 11.49], [1.88, 14.11, 14.76], [0.0, 13.02, 15.92], [0.0, 13.02, 18.35], [1.88, 14.11, 19.51], [0.0, 13.02, 22.78], [0.0, 15.2, 23.93], [0.0, 15.2, 26.36], [0.0, 13.02, 27.52], [1.88, 14.11, 30.79], [0.01, 13.03, 31.96], [0.06, 13.04, 34.45], [2.01, 14.15, 35.64], [1.88, 16.28, 6.73], [1.88, 18.45, 7.89], [1.88, 18.45, 10.33], [1.88, 16.28, 11.49], [0.0, 17.37, 14.76], [1.88, 16.28, 15.92], [1.88, 16.28, 18.35], [0.0, 17.37, 19.51], [1.88, 16.28, 22.78], [1.88, 18.45, 23.93], [1.88, 18.45, 26.36], [1.88, 16.28, 27.52], [0.0, 17.37, 30.79], [1.88, 16.28, 31.94], [1.95, 16.31, 34.38], [0.08, 17.38, 35.55], [2.81, 2.83, 50.87], [0.93, 18.63, 50.37], [0.93, 1.42, 50.0], [2.81, 19.36, 49.23], [2.81, 2.05, 48.79], [0.93, 17.94, 48.1], [0.93, 0.84, 47.57], [2.81, 19.17, 46.92], [2.81, 2.23, 46.52], [0.93, 18.55, 45.7], [0.93, 1.6, 45.34], [2.81, 0.41, 44.67], [2.81, 2.85, 44.08], [0.93, 18.69, 43.41], [0.92, 1.45, 43.08], [2.79, 19.29, 42.2], [2.79, 2.06, 41.87], [0.9, 17.9, 41.16], [0.88, 0.81, 40.7], [2.75, 19.17, 39.88], [2.75, 2.27, 39.58], [0.85, 18.53, 38.72], [0.82, 1.51, 38.48], [2.67, 0.51, 37.75], [2.81, 7.71, 50.87], [0.93, 3.97, 50.37], [0.93, 6.3, 50.0], [2.81, 4.71, 49.23], [2.81, 6.94, 48.79], [0.93, 3.29, 48.1], [0.93, 5.72, 47.57], [2.81, 4.51, 46.92], [2.81, 7.11, 46.52], [0.93, 3.9, 45.7], [0.93, 6.48, 45.34], [2.81, 5.29, 44.67], [2.81, 7.74, 44.08], [0.93, 4.04, 43.41], [0.94, 6.34, 43.07], [2.81, 4.66, 42.22], [2.83, 6.96, 41.84], [0.91, 3.26, 41.2], [0.95, 5.7, 40.69], [2.83, 4.53, 39.93], [2.89, 7.13, 39.52], [0.96, 3.86, 38.77], [1.03, 6.37, 38.45], [2.93, 5.27, 37.78], [2.81, 12.6, 50.87], [0.93, 8.86, 50.37], [0.93, 11.19, 50.0], [2.81, 9.6, 49.23], [2.81, 11.82, 48.79], [0.93, 8.17, 48.1], [0.93, 10.61, 47.57], [2.81, 9.4, 46.92], [2.81, 12.0, 46.52], [0.93, 8.78, 45.7], [0.93, 11.36, 45.34], [2.81, 10.18, 44.67], [2.81, 12.62, 44.08], [0.93, 8.92, 43.41], [0.94, 11.21, 43.08], [2.82, 9.53, 42.2], [2.82, 11.83, 41.87], [0.96, 8.14, 41.16], [0.98, 10.58, 40.7], [2.87, 9.41, 39.88], [2.87, 12.03, 39.58], [1.01, 8.76, 38.72], [1.04, 11.28, 38.48], [2.95, 10.28, 37.75], [2.81, 17.48, 50.87], [0.93, 13.74, 50.37], [0.93, 16.07, 50.0], [2.81, 14.48, 49.23], [2.81, 16.71, 48.79], [0.93, 13.06, 48.1], [0.93, 15.49, 47.57], [2.81, 14.28, 46.92], [2.81, 16.88, 46.52], [0.93, 13.67, 45.7], [0.93, 16.25, 45.34], [2.81, 15.06, 44.67], [2.81, 17.51, 44.08], [0.93, 13.81, 43.41], [0.92, 16.11, 43.07], [2.81, 14.43, 42.22], [2.79, 16.73, 41.84], [0.95, 13.02, 41.2], [0.91, 15.46, 40.69], [2.8, 14.29, 39.93], [2.74, 16.89, 39.51], [0.91, 13.62, 38.77], [0.84, 16.13, 38.45], [2.7, 15.03, 37.78]], "relaxed_positions_A": [[3.76, 0.0, 6.73], [3.76, 2.17, 7.89], [0.0, 2.17, 10.33], [0.0, 0.0, 11.49], [1.88, 1.09, 14.76], [0.0, 0.0, 15.92], [0.0, 0.0, 18.35], [1.88, 1.09, 19.51], [0.0, 0.0, 22.78], [0.0, 2.17, 23.93], [0.0, 2.17, 26.36], [0.0, 0.0, 27.52], [1.88, 1.09, 30.79], [0.02, 19.54, 31.91], [0.16, 19.5, 34.32], [2.06, 1.02, 35.52], [1.88, 3.26, 6.73], [1.88, 5.43, 7.89], [1.88, 5.43, 10.33], [1.88, 3.26, 11.49], [0.0, 4.34, 14.76], [1.88, 3.26, 15.92], [1.88, 3.26, 18.35], [0.0, 4.34, 19.51], [1.88, 3.26, 22.78], [1.88, 5.43, 23.93], [1.88, 5.43, 26.36], [1.88, 3.26, 27.52], [0.0, 4.34, 30.79], [1.86, 3.26, 31.97], [1.82, 3.27, 34.45], [3.63, 4.4, 35.65], [3.76, 6.52, 6.73], [3.76, 8.69, 7.89], [0.0, 8.68, 10.33], [0.0, 6.51, 11.49], [1.88, 7.6, 14.76], [0.0, 6.51, 15.92], [0.0, 6.51, 18.35], [1.88, 7.6, 19.51], [0.0, 6.51, 22.78], [0.0, 8.68, 23.93], [0.0, 8.68, 26.36], [0.0, 6.51, 27.52], [1.88, 7.6, 30.79], [3.76, 6.51, 31.94], [3.71, 6.53, 34.36], [1.82, 7.62, 35.51], [1.88, 9.77, 6.73], [1.88, 11.94, 7.89], [1.88, 11.94, 10.33], [1.88, 9.77, 11.49], [0.0, 10.85, 14.76], [1.88, 9.77, 15.92], [1.88, 9.77, 18.35], [0.0, 10.85, 19.51], [1.88, 9.77, 22.78], [1.88, 11.94, 23.93], [1.88, 11.94, 26.36], [1.88, 9.77, 27.52], [0.0, 10.85, 30.79], [1.86, 9.77, 31.91], [1.72, 9.73, 34.32], [3.57, 10.79, 35.52], [3.76, 13.03, 6.73], [3.76, 15.2, 7.89], [0.0, 15.19, 10.33], [0.0, 13.02, 11.49], [1.88, 14.11, 14.76], [0.0, 13.02, 15.92], [0.0, 13.02, 18.35], [1.88, 14.11, 19.51], [0.0, 13.02, 22.78], [0.0, 15.2, 23.93], [0.0, 15.2, 26.36], [0.0, 13.02, 27.52], [1.88, 14.11, 30.79], [0.02, 13.03, 31.97], [0.06, 13.04, 34.45], [2.01, 14.17, 35.65], [1.88, 16.28, 6.73], [1.88, 18.45, 7.89], [1.88, 18.45, 10.33], [1.88, 16.28, 11.49], [0.0, 17.37, 14.76], [1.88, 16.28, 15.92], [1.88, 16.28, 18.35], [0.0, 17.37, 19.51], [1.88, 16.28, 22.78], [1.88, 18.45, 23.93], [1.88, 18.45, 26.36], [1.88, 16.28, 27.52], [0.0, 17.37, 30.79], [1.88, 16.28, 31.94], [1.93, 16.3, 34.36], [0.06, 17.38, 35.51], [2.81, 2.85, 50.9], [0.93, 18.65, 50.41], [0.93, 1.44, 50.04], [2.81, 19.39, 49.26], [2.81, 2.08, 48.83], [0.93, 17.96, 48.13], [0.93, 0.86, 47.6], [2.81, 19.19, 46.95], [2.81, 2.25, 46.56], [0.93, 18.58, 45.73], [0.93, 1.62, 45.37], [2.81, 0.43, 44.7], [2.81, 2.88, 44.11], [0.93, 18.71, 43.44], [0.93, 1.46, 43.12], [2.8, 19.29, 42.22], [2.8, 2.02, 41.9], [0.91, 17.89, 41.22], [0.89, 0.8, 40.7], [2.76, 19.14, 39.92], [2.74, 2.25, 39.63], [0.86, 18.53, 38.76], [0.81, 1.55, 38.49], [2.66, 0.52, 37.79], [2.81, 7.74, 50.9], [0.93, 4.0, 50.41], [0.93, 6.33, 50.04], [2.81, 4.73, 49.26], [2.81, 6.96, 48.83], [0.93, 3.31, 48.13], [0.93, 5.75, 47.6], [2.81, 4.54, 46.95], [2.81, 7.13, 46.56], [0.93, 3.92, 45.73], [0.93, 6.5, 45.37], [2.81, 5.32, 44.7], [2.81, 7.76, 44.11], [0.93, 4.06, 43.44], [0.94, 6.35, 43.11], [2.81, 4.65, 42.25], [2.83, 6.92, 41.86], [0.91, 3.25, 41.25], [0.96, 5.69, 40.69], [2.83, 4.5, 39.96], [2.9, 7.11, 39.54], [0.96, 3.86, 38.81], [1.03, 6.39, 38.44], [2.92, 5.26, 37.81], [2.81, 12.62, 50.9], [0.93, 8.88, 50.41], [0.93, 11.21, 50.04], [2.81, 9.62, 49.26], [2.81, 11.84, 48.83], [0.93, 8.2, 48.13], [0.93, 10.63, 47.6], [2.81, 9.42, 46.95], [2.81, 12.02, 46.56], [0.93, 8.81, 45.73], [0.93, 11.39, 45.37], [2.81, 10.2, 44.7], [2.81, 12.64, 44.11], [0.93, 8.95, 43.44], [0.94, 11.22, 43.12], [2.82, 9.52, 42.22], [2.82, 11.79, 41.9], [0.96, 8.13, 41.22], [0.98, 10.57, 40.7], [2.87, 9.37, 39.92], [2.88, 12.02, 39.63], [1.01, 8.76, 38.76], [1.06, 11.32, 38.49], [2.97, 10.29, 37.79], [2.81, 17.5, 50.9], [0.93, 13.76, 50.41], [0.93, 16.1, 50.04], [2.81, 14.5, 49.26], [2.81, 16.73, 48.83], [0.93, 13.08, 48.13], [0.93, 15.52, 47.6], [2.81, 14.3, 46.95], [2.81, 16.9, 46.56], [0.93, 13.69, 45.73], [0.93, 16.27, 45.37], [2.81, 15.08, 44.7], [2.81, 17.53, 44.11], [0.93, 13.83, 43.44], [0.92, 16.12, 43.11], [2.81, 14.42, 42.25], [2.79, 16.69, 41.86], [0.95, 13.01, 41.25], [0.9, 15.46, 40.7], [2.79, 14.27, 39.97], [2.73, 16.88, 39.54], [0.9, 13.62, 38.82], [0.84, 16.15, 38.44], [2.7, 15.03, 37.81]], "largest_force_eV_per_A": 0.008}, "run_times": ["structure search with the learned potential PET-MAD and D3 (192 atoms): 395 s on 16 vCPUs (Intel Xeon).", "r²SCAN+rVV10 potentials and edges of a bulk crystal in our DFT code (8 atoms): 5 s on 16 vCPUs (AMD EPYC).", "HSE06 band edges of a bulk crystal in our DFT code (8 atoms): 9 s on 16 vCPUs (AMD EPYC).", "r²SCAN+rVV10 relaxation of a slab in our DFT code, 7 runs (96 to 192 atoms): 68 to 2,138 s each on 16 vCPUs (AMD EPYC, Intel Xeon).", "r²SCAN+rVV10 single point of a slab in our DFT code, 3 runs (192 atoms): 532 to 671 s each on 60 vCPUs (Intel Xeon).", "r²SCAN+rVV10 single point of a slab in our DFT code, 4 runs (96 atoms): 140 to 222 s each on 16 vCPUs (Intel Xeon)."]}